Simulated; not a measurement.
{"formula": "Zr4InSn", "space_group": "P4/mcc", "property": "plasma frequency and Fermi velocity", "method": {"name": "r²SCAN", "program": "The DFT code and BoltzTraP2 26.3.1", "known_error": "In our tests on 28 metals, its plasma frequencies missed the measured ones by 13% in the median and were mostly too high, most of all in the magnets Fe and FeSn, at 1.7 and 2.6 times the measured."}, "caution": "Some of these results are doubtful; see the notes after them.", "structure": {"cell": {"a": 6.957, "c": 5.693}, "sites": [["Zr", "8m", 0.1494, 0.3518, 0], ["In", "2a", 0, 0, 0.25], ["Sn", "2c", 0.5, 0.5, 0.25]], "relaxed_in": "r²SCAN", "starting_structure": "a guess, made by putting other elements into a known structure and scaling its cell"}, "values": {"plasma_frequency_eV": null, "rms_fermi_velocity_1e5_m_per_s": null, "resistivity_times_mean_free_path_1e-16_ohm_m2": null}, "ground_state": {"method": "r²SCAN", "program": "dft", "energy_above_hull_meV_per_atom": 91, "magnetic_order": "none"}, "notes_on_the_results": {"notes": ["The sums over the Fermi surface are at 300 K, without spin–orbit coupling. The plasma frequency is Drude's, unscreened. All electrons are taken to have one mean free path λ, which isn't calculated. Correlations that make electrons heavier are left out. The figures below failed a check, so they are only a guide, and aren't given as values.", "The plasma frequency is 2.79 eV in the ab plane and 3.67 along c, with a root mean square of 3.11. The root-mean-square velocity is 3.27 × 10⁵ m/s. On their own k-mesh, these sums have 0.80 states per eV and atom at the Fermi level.", "The resistivity times λ is 20.6 × 10⁻¹⁶ Ω m² in the ab plane and 14.7 along c, with a harmonic mean of 18.1.", "These figures fail our check of the slopes at some points, where the interpolated ones are about 7% too shallow."]}, "run_times": {"this_property": ["r²SCAN single point with band energies (12 atoms, 160 k-points, bands at 39 k-points): 22 s on 4 vCPUs (AMD EPYC).", "r²SCAN single point with band energies, 19 runs (12 atoms, 160 k-points): from 12 s (bands at 90 k-points) to 63 s (bands at 1,488 k-points) on 16 vCPUs (AMD EPYC), summing to 12 min.", "BoltzTraP2, band interpolation and Boltzmann transport, 5 runs (12 atoms, 12 bands): from 3 s (39 irreducible k-points) to 19 s (1,260 irreducible k-points) on 4 vCPUs (Intel Xeon), summing to 35 s.", "BoltzTraP2, band interpolation and Boltzmann transport, 2 runs (12 atoms, 12 bands): 56 s (3,360 irreducible k-points) and 8.2 min (8,930 irreducible k-points) on 32 vCPUs.", "Together these used 8.0 vCPU-hours."]}}